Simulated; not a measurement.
{"series": "Diffusion of Ru along interfaces of Rh (fcc)", "what_changes": "the liner or cap", "about": "These values are gathered from the members' own records, and the series may have further members that aren't given here. A pair of members is compared in the methods that have both. The methods disagree on it if two put it in opposite orders, each by more than any stated margin, and it's otherwise too close to tell if one is within that margin. Signs are counted likewise. A percentage is null where the mean size is within the margin. Agreement between methods doesn't show that they're right.", "quantities": [{"quantity": "activation energy in the easiest direction, in eV", "methods_and_checks": ["r²SCAN forms and saddles in the DFT code, from a learned potential's search, with the other methods as single points on those structures, scaled to their own lattices. They're at 0 K, with one defect in a small periodic cell. Each activation energy counts from the lowest state in its own cell, so an interface that binds the mover can have a higher one than the crystal and still carry more. H, B, C, N and O were made to travel only as interstitials. Guests weren't tried inside the liner or cap. This sort missed its lab check, of activation energies along wires' interfaces. Differences between liners or caps were off by 0.39 eV, or 128% of their measured size. Real liners and caps are often amorphous, and ours are crystals."], "members": [{"member": "coincidence interface of Rh(111) with Al-terminated α-Al2O3(0001)", "note": "For Ru in place of Rh, with one Rh vacancy, at the interface: the final single point at its highest point along [-101] is magnetic, which lowers it by 0.10 eV in r²SCAN, and it wasn't relaxed in that state. ", "r²SCAN": 3.14, "PBEsol": 3.37, "RPBE": 2.9}, {"member": "coincidence interface of Rh(111) with N-terminated TiN(111)", "r²SCAN": 2.39, "PBEsol": 2.44, "RPBE": 2.18}, {"member": "coincidence interface of Rh(111) with O-terminated α-quartz SiO2(0001)", "note": "For Ru as an interstitial, or on a site beside an interstitial Rh atom, at the interface: at its highest point in either direction the two sides have sheared by 0.4 Å, which one defect couldn't do to a wide interface, so that barrier may depend on the cell's width.", "r²SCAN": 2.68, "PBEsol": 3.05, "RPBE": 2.68}, {"member": "coincidence interface of Rh(111) with Si-terminated 3C-SiC(111)", "r²SCAN": 3.48, "PBEsol": 3.78, "RPBE": 3.25}, {"member": "coincidence interface of Rh(111) with Ta-terminated WC-type TaN(0001)", "r²SCAN": 2.98, "PBEsol": 3.31, "RPBE": 2.79}, {"member": "coincidence interface of Rh(111) with Ti-terminated TiN(111)", "note": "For Ru in place of Rh, with one Rh vacancy, at the interface: the host can rebuild around it into a structure that is 0.70 eV lower in r²SCAN, at the relaxations' settings. That was set aside, so its forms here are only metastable, and a route through rebuilt ones might have a lower top.", "r²SCAN": 3.61, "PBEsol": 3.93, "RPBE": 3.37}, {"member": "coincidence interface of Rh(111) with β-Si3N4(0001)", "r²SCAN": 3.14, "PBEsol": 3.35, "RPBE": 2.89}], "agreement": {"margin": 0.05, "all methods": {"on_each_member's_sign": {"agree": 7, "disagree": 0}, "on_each_pair's_order": {"agree": 19, "disagree": 0, "too_close_to_tell": 2}}, "PBEsol against r²SCAN": {"on_each_member's_sign": {"agree": 7, "disagree": 0}, "on_each_pair's_order": {"agree": 19, "disagree": 0, "too_close_to_tell": 2}, "mean_difference": 0.259, "mean_absolute_difference_as_percent_of_the_mean_size": 8.5, "mean_absolute_difference_in_changes_between_members_as_percent_of_their_mean_size": 23.8}, "RPBE against r²SCAN": {"on_each_member's_sign": {"agree": 7, "disagree": 0}, "on_each_pair's_order": {"agree": 20, "disagree": 0, "too_close_to_tell": 1}, "mean_difference": -0.194, "mean_absolute_difference_as_percent_of_the_mean_size": 6.3, "mean_absolute_difference_in_changes_between_members_as_percent_of_their_mean_size": 16.2}}}, {"quantity": "segregation energy of the lowest state, in eV (negative where it's bound)", "methods_and_checks": ["r²SCAN forms and saddles in the DFT code, from a learned potential's search, with the other methods as single points on those structures, scaled to their own lattices. They're at 0 K, with one defect in a small periodic cell. Each activation energy counts from the lowest state in its own cell, so an interface that binds the mover can have a higher one than the crystal and still carry more. H, B, C, N and O were made to travel only as interstitials. Guests weren't tried inside the liner or cap. This sort missed its lab check, of activation energies along wires' interfaces. Differences between liners or caps were off by 0.39 eV, or 128% of their measured size. Real liners and caps are often amorphous, and ours are crystals."], "members": [{"member": "coincidence interface of Rh(111) with Al-terminated α-Al2O3(0001)", "note": "For Ru in place of Rh, with one Rh vacancy, at the interface: the final single point at its highest point along [-101] is magnetic, which lowers it by 0.10 eV in r²SCAN, and it wasn't relaxed in that state. For Ru in place of Rh, with one Rh vacancy, in the perfect crystal: the final single point at its highest point in any direction is magnetic, which lowers it by 0.15 eV in r²SCAN, and it wasn't relaxed in that state. ", "r²SCAN": -0.1, "PBEsol": -0.11, "RPBE": -0.1}, {"member": "coincidence interface of Rh(111) with N-terminated TiN(111)", "note": "For Ru in place of Rh, with one Rh vacancy, in the perfect crystal: the final single point at its highest point in any direction is magnetic, which lowers it by 0.15 eV in r²SCAN, and it wasn't relaxed in that state.", "r²SCAN": -0.12, "PBEsol": -0.11, "RPBE": -0.1}, {"member": "coincidence interface of Rh(111) with O-terminated α-quartz SiO2(0001)", "note": "For Ru as an interstitial, or on a site beside an interstitial Rh atom, at the interface: at its highest point in either direction the two sides have sheared by 0.4 Å, which one defect couldn't do to a wide interface, so that barrier may depend on the cell's width. For Ru in place of Rh, with one Rh vacancy, in the perfect crystal: the final single point at its highest point in any direction is magnetic, which lowers it by 0.15 eV in r²SCAN, and it wasn't relaxed in that state.", "r²SCAN": -0.24, "PBEsol": -0.43, "RPBE": -0.65}, {"member": "coincidence interface of Rh(111) with Si-terminated 3C-SiC(111)", "note": "For Ru in place of Rh, with one Rh vacancy, in the perfect crystal: the final single point at its highest point in any direction is magnetic, which lowers it by 0.15 eV in r²SCAN, and it wasn't relaxed in that state.", "r²SCAN": 0.0, "PBEsol": 0.01, "RPBE": 0.0}, {"member": "coincidence interface of Rh(111) with Ta-terminated WC-type TaN(0001)", "note": "For Ru in place of Rh, with one Rh vacancy, in the perfect crystal: the final single point at its highest point in any direction is magnetic, which lowers it by 0.15 eV in r²SCAN, and it wasn't relaxed in that state.", "r²SCAN": 0.08, "PBEsol": 0.06, "RPBE": 0.07}, {"member": "coincidence interface of Rh(111) with Ti-terminated TiN(111)", "note": "For Ru in place of Rh, with one Rh vacancy, at the interface: the host can rebuild around it into a structure that is 0.70 eV lower in r²SCAN, at the relaxations' settings. That was set aside, so its forms here are only metastable, and a route through rebuilt ones might have a lower top. For Ru in place of Rh, with one Rh vacancy, in the perfect crystal: the final single point at its highest point in any direction is magnetic, which lowers it by 0.15 eV in r²SCAN, and it wasn't relaxed in that state.", "r²SCAN": 0.1, "PBEsol": 0.07, "RPBE": 0.08}, {"member": "coincidence interface of Rh(111) with β-Si3N4(0001)", "note": "For Ru in place of Rh, with one Rh vacancy, in the perfect crystal: the final single point at its highest point in any direction is magnetic, which lowers it by 0.15 eV in r²SCAN, and it wasn't relaxed in that state.", "r²SCAN": -0.07, "PBEsol": -0.09, "RPBE": -0.06}], "agreement": {"margin": 0.05, "all methods": {"on_each_member's_sign": {"agree": 6, "disagree": 0, "too_close_to_tell": 1}, "on_each_pair's_order": {"agree": 16, "disagree": 0, "too_close_to_tell": 5}}, "PBEsol against r²SCAN": {"on_each_member's_sign": {"agree": 6, "disagree": 0, "too_close_to_tell": 1}, "on_each_pair's_order": {"agree": 16, "disagree": 0, "too_close_to_tell": 5}, "mean_difference": -0.0357, "mean_absolute_difference_as_percent_of_the_mean_size": 40.8, "mean_absolute_difference_in_changes_between_members_as_percent_of_their_mean_size": 45.4}, "RPBE against r²SCAN": {"on_each_member's_sign": {"agree": 6, "disagree": 0, "too_close_to_tell": 1}, "on_each_pair's_order": {"agree": 17, "disagree": 0, "too_close_to_tell": 4}, "mean_difference": -0.0586, "mean_absolute_difference_as_percent_of_the_mean_size": 66.2, "mean_absolute_difference_in_changes_between_members_as_percent_of_their_mean_size": 89.5}}}, {"quantity": "activation energy in the easiest direction less the perfect crystal's, in eV", "methods_and_checks": ["r²SCAN forms and saddles in the DFT code, from a learned potential's search, with the other methods as single points on those structures, scaled to their own lattices. They're at 0 K, with one defect in a small periodic cell. Each activation energy counts from the lowest state in its own cell, so an interface that binds the mover can have a higher one than the crystal and still carry more. H, B, C, N and O were made to travel only as interstitials. Guests weren't tried inside the liner or cap. This sort missed its lab check, of activation energies along wires' interfaces. Differences between liners or caps were off by 0.39 eV, or 128% of their measured size. Real liners and caps are often amorphous, and ours are crystals."], "members": [{"member": "coincidence interface of Rh(111) with Al-terminated α-Al2O3(0001)", "note": "For Ru in place of Rh, with one Rh vacancy, at the interface: the final single point at its highest point along [-101] is magnetic, which lowers it by 0.10 eV in r²SCAN, and it wasn't relaxed in that state. For Ru in place of Rh, with one Rh vacancy, in the perfect crystal: the final single point at its highest point in any direction is magnetic, which lowers it by 0.15 eV in r²SCAN, and it wasn't relaxed in that state. ", "r²SCAN": -0.78, "PBEsol": -1.07, "RPBE": -0.86}, {"member": "coincidence interface of Rh(111) with N-terminated TiN(111)", "note": "For Ru in place of Rh, with one Rh vacancy, in the perfect crystal: the final single point at its highest point in any direction is magnetic, which lowers it by 0.15 eV in r²SCAN, and it wasn't relaxed in that state.", "r²SCAN": -1.52, "PBEsol": -1.99, "RPBE": -1.58}, {"member": "coincidence interface of Rh(111) with O-terminated α-quartz SiO2(0001)", "note": "For Ru as an interstitial, or on a site beside an interstitial Rh atom, at the interface: at its highest point in either direction the two sides have sheared by 0.4 Å, which one defect couldn't do to a wide interface, so that barrier may depend on the cell's width. For Ru in place of Rh, with one Rh vacancy, in the perfect crystal: the final single point at its highest point in any direction is magnetic, which lowers it by 0.15 eV in r²SCAN, and it wasn't relaxed in that state.", "r²SCAN": -1.23, "PBEsol": -1.39, "RPBE": -1.08}, {"member": "coincidence interface of Rh(111) with Si-terminated 3C-SiC(111)", "note": "For Ru in place of Rh, with one Rh vacancy, in the perfect crystal: the final single point at its highest point in any direction is magnetic, which lowers it by 0.15 eV in r²SCAN, and it wasn't relaxed in that state.", "r²SCAN": -0.43, "PBEsol": -0.66, "RPBE": -0.51}, {"member": "coincidence interface of Rh(111) with Ta-terminated WC-type TaN(0001)", "note": "For Ru in place of Rh, with one Rh vacancy, in the perfect crystal: the final single point at its highest point in any direction is magnetic, which lowers it by 0.15 eV in r²SCAN, and it wasn't relaxed in that state.", "r²SCAN": -0.93, "PBEsol": -1.12, "RPBE": -0.97}, {"member": "coincidence interface of Rh(111) with Ti-terminated TiN(111)", "note": "For Ru in place of Rh, with one Rh vacancy, at the interface: the host can rebuild around it into a structure that is 0.70 eV lower in r²SCAN, at the relaxations' settings. That was set aside, so its forms here are only metastable, and a route through rebuilt ones might have a lower top. For Ru in place of Rh, with one Rh vacancy, in the perfect crystal: the final single point at its highest point in any direction is magnetic, which lowers it by 0.15 eV in r²SCAN, and it wasn't relaxed in that state.", "r²SCAN": -0.3, "PBEsol": -0.51, "RPBE": -0.39}, {"member": "coincidence interface of Rh(111) with β-Si3N4(0001)", "note": "For Ru in place of Rh, with one Rh vacancy, in the perfect crystal: the final single point at its highest point in any direction is magnetic, which lowers it by 0.15 eV in r²SCAN, and it wasn't relaxed in that state.", "r²SCAN": -0.77, "PBEsol": -1.08, "RPBE": -0.86}], "agreement": {"margin": 0.05, "all methods": {"on_each_member's_sign": {"agree": 7, "disagree": 0}, "on_each_pair's_order": {"agree": 18, "disagree": 0, "too_close_to_tell": 3}}, "PBEsol against r²SCAN": {"on_each_member's_sign": {"agree": 7, "disagree": 0}, "on_each_pair's_order": {"agree": 18, "disagree": 0, "too_close_to_tell": 3}, "mean_difference": -0.266, "mean_absolute_difference_as_percent_of_the_mean_size": 31.2, "mean_absolute_difference_in_changes_between_members_as_percent_of_their_mean_size": 23.1}, "RPBE against r²SCAN": {"on_each_member's_sign": {"agree": 7, "disagree": 0}, "on_each_pair's_order": {"agree": 20, "disagree": 0, "too_close_to_tell": 1}, "mean_difference": -0.0414, "mean_absolute_difference_as_percent_of_the_mean_size": 9.9, "mean_absolute_difference_in_changes_between_members_as_percent_of_their_mean_size": 15.5}}}, {"quantity": "activation energy of that mover's dilute flux in the easiest direction less the perfect crystal's, in eV (with the segregation energy counted)", "methods_and_checks": ["r²SCAN forms and saddles in the DFT code, from a learned potential's search, with the other methods as single points on those structures, scaled to their own lattices. They're at 0 K, with one defect in a small periodic cell. Each activation energy counts from the lowest state in its own cell, so an interface that binds the mover can have a higher one than the crystal and still carry more. H, B, C, N and O were made to travel only as interstitials. Guests weren't tried inside the liner or cap. This sort missed its lab check, of activation energies along wires' interfaces. Differences between liners or caps were off by 0.39 eV, or 128% of their measured size. Real liners and caps are often amorphous, and ours are crystals."], "members": [{"member": "coincidence interface of Rh(111) with Al-terminated α-Al2O3(0001)", "note": "For Ru in place of Rh, with one Rh vacancy, at the interface: the final single point at its highest point along [-101] is magnetic, which lowers it by 0.10 eV in r²SCAN, and it wasn't relaxed in that state. For Ru in place of Rh, with one Rh vacancy, in the perfect crystal: the final single point at its highest point in any direction is magnetic, which lowers it by 0.15 eV in r²SCAN, and it wasn't relaxed in that state. ", "r²SCAN": -0.88, "PBEsol": -1.17, "RPBE": -0.96}, {"member": "coincidence interface of Rh(111) with N-terminated TiN(111)", "note": "For Ru in place of Rh, with one Rh vacancy, in the perfect crystal: the final single point at its highest point in any direction is magnetic, which lowers it by 0.15 eV in r²SCAN, and it wasn't relaxed in that state.", "r²SCAN": -1.64, "PBEsol": -2.1, "RPBE": -1.67}, {"member": "coincidence interface of Rh(111) with O-terminated α-quartz SiO2(0001)", "note": "For Ru as an interstitial, or on a site beside an interstitial Rh atom, at the interface: at its highest point in either direction the two sides have sheared by 0.4 Å, which one defect couldn't do to a wide interface, so that barrier may depend on the cell's width. For Ru in place of Rh, with one Rh vacancy, in the perfect crystal: the final single point at its highest point in any direction is magnetic, which lowers it by 0.15 eV in r²SCAN, and it wasn't relaxed in that state.", "r²SCAN": -1.47, "PBEsol": -1.81, "RPBE": -1.72}, {"member": "coincidence interface of Rh(111) with Si-terminated 3C-SiC(111)", "note": "For Ru in place of Rh, with one Rh vacancy, in the perfect crystal: the final single point at its highest point in any direction is magnetic, which lowers it by 0.15 eV in r²SCAN, and it wasn't relaxed in that state.", "r²SCAN": -0.43, "PBEsol": -0.65, "RPBE": -0.51}, {"member": "coincidence interface of Rh(111) with Ta-terminated WC-type TaN(0001)", "note": "For Ru in place of Rh, with one Rh vacancy, in the perfect crystal: the final single point at its highest point in any direction is magnetic, which lowers it by 0.15 eV in r²SCAN, and it wasn't relaxed in that state.", "r²SCAN": -0.85, "PBEsol": -1.06, "RPBE": -0.9}, {"member": "coincidence interface of Rh(111) with Ti-terminated TiN(111)", "note": "For Ru in place of Rh, with one Rh vacancy, at the interface: the host can rebuild around it into a structure that is 0.70 eV lower in r²SCAN, at the relaxations' settings. That was set aside, so its forms here are only metastable, and a route through rebuilt ones might have a lower top. For Ru in place of Rh, with one Rh vacancy, in the perfect crystal: the final single point at its highest point in any direction is magnetic, which lowers it by 0.15 eV in r²SCAN, and it wasn't relaxed in that state.", "r²SCAN": -0.2, "PBEsol": -0.44, "RPBE": -0.32}, {"member": "coincidence interface of Rh(111) with β-Si3N4(0001)", "note": "For Ru in place of Rh, with one Rh vacancy, in the perfect crystal: the final single point at its highest point in any direction is magnetic, which lowers it by 0.15 eV in r²SCAN, and it wasn't relaxed in that state.", "r²SCAN": -0.84, "PBEsol": -1.17, "RPBE": -0.93}], "agreement": {"margin": 0.05, "all methods": {"on_each_member's_sign": {"agree": 7, "disagree": 0}, "on_each_pair's_order": {"agree": 17, "disagree": 0, "too_close_to_tell": 4}}, "PBEsol against r²SCAN": {"on_each_member's_sign": {"agree": 7, "disagree": 0}, "on_each_pair's_order": {"agree": 18, "disagree": 0, "too_close_to_tell": 3}, "mean_difference": -0.299, "mean_absolute_difference_as_percent_of_the_mean_size": 33.1, "mean_absolute_difference_in_changes_between_members_as_percent_of_their_mean_size": 16.8}, "RPBE against r²SCAN": {"on_each_member's_sign": {"agree": 7, "disagree": 0}, "on_each_pair's_order": {"agree": 17, "disagree": 0, "too_close_to_tell": 4}, "mean_difference": -0.1, "mean_absolute_difference_as_percent_of_the_mean_size": 11.1, "mean_absolute_difference_in_changes_between_members_as_percent_of_their_mean_size": 12.6}}}]}